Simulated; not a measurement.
{"material": "F-43m CdSe(110) on C222₁ BaNb₂O₆(010)", "family": "junctions of semiconductors and insulators", "design": {"substrate": "BaNb2O6", "film": "CdSe F-43m", "fit": 1}, "method": "One abrupt interface between two stoichiometric slabs in vacuum, at 0 K, with the film strained to the substrate. Indices are on the axes of each space group's standard setting. Each crystal was relaxed beforehand in r²SCAN+rVV10 in VASP. The learned potential PET-MAD ranked its faces and endings, and with D3 chose the arrangement, and but for magnetic metals and some other magnets set the film's thinning and inner displacements and each slab's far face, which DFT holds as they are. r²SCAN+rVV10 in our DFT code (PAW, 480 eV, dipole correction) relaxed up to 6 Å on each side of the interface, and the same atoms of each slab alone, for up to three pairs of endings. The values are those of the pair with the highest work of separation less the cost of its two cuts, which is the potential's less what the bare slabs gain in DFT. Band edges are those of the unstrained bulk crystals in HSE06, plus any spin–orbit shift from r²SCAN in VASP, lined up by the atoms' potentials in each slab's middle, and followed to the interface along any field there.", "check_against_measurements": {"summary": "The valence offsets were compared with published measurements on 103 pairs, whatever face was measured, and the conduction offsets on 40, many of them derived from measured gaps. They were 0.91 and 0.93 eV off (root mean square). Half of the valence offsets were within 0.38 eV, but 19 missed by over 1 eV, and the worst by 3.9 eV. Sorted afterwards, those with a face that is said to be made neutral by a partly filled plane, or with a warning of a field, did no better than predicting no change, and those with a gap of over 6 eV were about 1.2 eV off. The work and the dipole are unchecked. About a fifth of the library was added after this comparison: most of its magnets, ordered alloys and semimetals, every crystal of over 24 atoms, and those with Pr, Nd or a noble gas.", "properties": {"valence offset": {"bar": "missed, with a mean error in a change of 0.92 eV, against a bar of 0.35 and 1.76 for predicting no change", "least_change_taken_as_resolved": "0.95 eV"}, "conduction offset": {"bar": "missed, with a mean error in a change of 0.70 eV, against a bar of 0.35 and 1.42 for predicting no change", "least_change_taken_as_resolved": "0.95 eV"}}}, "known_limit": "Our DFT code often warns that a k-mesh, which is shifted off Γ, lacks the crystal's symmetry. For 107 bulk crystals with that warning, the HSE06 gaps were within 0.1 eV of VASP's. Its effect on the slabs is untested.", "warnings": ["Only those faces of BaNb₂O₆ that have small cells were tried, so it may have one of lower energy.", "Nothing tests how far the two crystals would react in time, or whether this interface could be grown. Other faces, endings or oxygen contents can give very different values."], "caution": "Some of these results are doubtful; see the notes after them.", "substrate": {"formula": "BaNb2O6", "space_group": "C222_1", "lattice_lengths_A": [7.748, 12.237, 10.291], "face": "(010)", "cells_in_the_ending": 1, "outer_planes_before_relaxing": "O₂, BaO₂ at 0.9 Å, BaNb₄O₂ at 1.6 Å, O₂ at 2.0 Å (the cut goes through a plane of O₄, and leaves it partly filled, with O₂)", "on_the_relaxed_bare_face": "each element's outermost atom lies at a depth of 0.0 Å for O, 1.1 Å for Ba and 1.4 Å for Nb", "hse06_gap_eV": 4.34, "r2scan_rvv10_gap_without_spin_orbit_coupling_eV": 3.36, "spin_orbit_coupling_included": true, "bare_ionisation_energy_eV": 7.89, "bare_electron_affinity_eV": 3.55}, "film": {"formula": "CdSe", "space_group": "F-43m", "lattice_lengths_A": [6.111, 6.111, 6.111], "face": "(110)", "cells_in_the_ending": 1, "outer_planes_before_relaxing": "CdSe, CdSe at 2.2 Å", "on_the_relaxed_bare_face": "each element's outermost atom lies at a depth of 0.0 Å for Se and 0.7 Å for Cd", "note": "The lattice lengths are the unstrained crystal's, and the bare levels the strained film's.", "hse06_gap_eV": 1.39, "r2scan_rvv10_gap_without_spin_orbit_coupling_eV": 1.01, "spin_orbit_coupling_included": true, "bare_ionisation_energy_eV": 6.16, "bare_electron_affinity_eV": 4.77}, "fit": "3 cells of CdSe(110) on 1 of BaNb₂O₆(010), with [1-1-2] along [100], in 79.7 Å² and 174 atoms; the film is strained by +3.5% and −2.8% in the plane and −0.5% along its normal", "values": {"valence_offset_eV": 2.22, "conduction_offset_eV": -0.73, "work_of_separation_J_per_m2": 0.71, "shortest_distance_across_A": 2.21, "interface_dipole_eV": 0.49, "alignment": "straddling (type I), with the lower conduction edge in CdSe and the higher valence edge in CdSe"}, "standard_errors": {}, "definitions": {"valence_offset_eV": "The film's valence edge less the substrate's.", "conduction_offset_eV": "The film's conduction edge less the substrate's.", "work_of_separation_J_per_m2": "The energy to part the interface into two relaxed slabs, with the film still strained.", "shortest_distance_across_A": "The shortest distance between an atom of the substrate and one of the film.", "interface_dipole_eV": "How far joining raises the film's levels against the substrate's, from where a common vacuum level puts them."}, "search": ["the learned potential PET-MAD, with D3's dispersion, relaxed 32 placings, and has a work of separation of 0.72 J/m² for this one", "BaNb₂O₆ ends, before relaxing and in one cell of its face, in O₂, BaO₂ at 0.9 Å, BaNb₄O₂ at 1.6 Å, O₂ at 2.0 Å (the cut goes through a plane of O₄, and leaves it partly filled, with O₂)", "CdSe ends, before relaxing and in one cell of its face, in CdSe, CdSe at 2.2 Å"], "other_endings": [], "bonding": "shortest distance across 2.21 Å (Cd–O, the film's atom first); contacts within 1.17 times their covalent radii and 0.7 Å of both atoms' shortest: Cd–O 2.5 per nm² at 2.21–2.29 Å, Se–Ba 5.0 per nm² at 3.45–3.73 Å", "structure": {"cell_A": [[7.748, 0.0, 0.0], [0.0, 10.291, 0.0], [0.0, 0.0, 56.0]], "symbols": "O O Ba O O O O Ba Nb Nb Nb Nb O O O O O O O O O O O O Nb Nb Nb Nb Ba O O O O Ba O O O O Ba O O O O Ba Nb Nb Nb Nb O O O O O O O O O O O O Nb Nb Nb Nb Ba O O O O Ba O O O O Ba O O O O Ba Nb Nb Nb Nb O O O O O O O O O O O O Nb Nb Nb Nb Ba O O O O Ba O O Cd Se Cd Se Cd Se Cd Se Cd Se Cd Se Cd Se Cd Se Cd Se Cd Se Cd Se Cd Se Cd Se Cd Se Cd Se Cd Se Cd Se Cd Se Cd Se Cd Se Cd Se Cd Se Cd Se Cd Se Cd Se Cd Se Cd Se Cd Se Cd Se Cd Se Cd Se Cd Se Cd Se", "substrate_atoms": 108, "positions_from_the_learned_potential_A": [[2.14, 5.66, 7.3], [5.61, 9.77, 7.29], [3.87, 7.71, 8.47], [1.72, 2.68, 8.46], [6.03, 2.46, 8.46], [7.62, 4.85, 8.7], [0.12, 0.29, 8.7], [0.0, 7.72, 9.16], [1.81, 0.95, 9.22], [5.94, 4.18, 9.22], [2.05, 4.62, 8.72], [5.69, 0.52, 8.71], [3.74, 0.78, 8.83], [4.0, 4.36, 8.84], [2.17, 9.2, 9.87], [5.58, 6.23, 9.87], [2.16, 6.31, 9.85], [5.58, 9.12, 9.85], [1.72, 1.23, 11.04], [6.03, 3.91, 11.04], [1.78, 4.02, 10.98], [5.97, 1.12, 10.98], [7.74, 6.29, 11.56], [0.01, 9.15, 11.56], [1.89, 9.38, 11.79], [5.86, 6.06, 11.79], [2.04, 5.71, 11.73], [5.71, 9.73, 11.73], [3.88, 2.57, 12.13], [3.86, 9.98, 12.03], [3.89, 5.45, 12.03], [2.24, 7.7, 12.53], [5.51, 7.74, 12.53], [0.0, 2.57, 12.62], [6.25, 5.15, 13.5], [1.5, 0.0, 13.5], [1.46, 5.15, 13.5], [6.29, 0.0, 13.5], [0.0, 7.72, 14.39], [5.52, 2.58, 14.47], [2.23, 2.57, 14.47], [3.88, 4.8, 14.96], [3.87, 0.35, 14.96], [3.87, 7.72, 15.07], [5.66, 0.75, 15.2], [2.09, 4.4, 15.2], [5.94, 4.35, 15.25], [1.81, 0.79, 15.25], [0.01, 1.2, 15.46], [7.74, 3.95, 15.46], [6.06, 9.17, 15.96], [1.69, 6.26, 15.96], [6.06, 6.26, 15.99], [1.68, 9.17, 15.99], [5.56, 1.12, 17.13], [2.19, 4.03, 17.13], [5.56, 4.03, 17.16], [2.19, 1.12, 17.16], [3.87, 6.34, 17.66], [3.88, 9.09, 17.66], [5.69, 9.5, 17.87], [2.06, 5.94, 17.87], [5.96, 5.89, 17.93], [1.79, 9.54, 17.93], [0.0, 2.57, 18.05], [7.74, 9.94, 18.16], [0.0, 5.49, 18.16], [6.1, 7.72, 18.65], [1.65, 7.72, 18.65], [3.87, 2.57, 18.73], [2.37, 5.15, 19.62], [5.38, 0.0, 19.62], [5.33, 5.15, 19.62], [2.42, 0.0, 19.62], [3.87, 7.71, 20.44], [1.62, 2.59, 20.59], [6.13, 2.54, 20.6], [7.73, 4.84, 21.07], [0.01, 0.3, 21.08], [0.01, 7.73, 21.06], [1.77, 0.85, 21.28], [5.97, 4.28, 21.27], [2.07, 4.5, 21.42], [5.68, 0.62, 21.43], [3.89, 1.15, 21.58], [3.87, 3.99, 21.56], [2.24, 9.08, 22.05], [5.55, 6.38, 22.07], [2.1, 6.25, 22.15], [5.64, 9.17, 22.16], [1.71, 1.06, 23.23], [6.03, 4.08, 23.23], [1.64, 3.97, 23.26], [6.11, 1.15, 23.29], [7.62, 6.04, 24.12], [0.12, 9.31, 24.04], [2.17, 9.4, 23.86], [5.59, 6.02, 23.87], [1.74, 5.78, 24.27], [6.02, 9.65, 24.3], [3.87, 2.54, 23.98], [3.89, 9.97, 24.3], [3.88, 5.44, 24.26], [2.27, 7.65, 24.57], [5.53, 7.75, 24.76], [7.72, 2.64, 24.74], [1.69, 4.77, 25.79], [6.23, 0.36, 25.81], [5.62, 6.95, 47.97], [0.14, 7.92, 48.71], [1.32, 7.15, 46.5], [1.29, 4.52, 46.33], [5.23, 7.16, 44.19], [0.02, 7.95, 44.28], [1.31, 7.16, 42.09], [1.27, 4.53, 42.09], [5.18, 7.16, 39.94], [7.72, 7.96, 39.94], [1.31, 7.16, 37.8], [1.27, 4.53, 37.79], [5.18, 7.16, 35.65], [7.72, 7.96, 35.64], [1.31, 7.16, 33.5], [1.27, 4.53, 33.5], [5.18, 7.22, 31.31], [7.73, 7.98, 31.38], [1.36, 7.12, 29.28], [1.32, 4.5, 29.4], [5.57, 7.06, 27.25], [0.26, 7.82, 27.08], [0.45, 0.09, 47.97], [2.72, 1.06, 48.71], [3.91, 0.29, 46.5], [3.87, 7.95, 46.33], [0.07, 0.3, 44.19], [2.6, 1.08, 44.28], [3.89, 0.3, 42.09], [3.85, 7.96, 42.09], [0.01, 0.3, 39.94], [2.56, 1.1, 39.94], [3.89, 0.3, 37.8], [3.85, 7.96, 37.79], [0.01, 0.3, 35.65], [2.56, 1.1, 35.64], [3.89, 0.3, 33.5], [3.85, 7.96, 33.5], [0.03, 0.32, 31.37], [2.58, 1.02, 31.29], [3.74, 0.31, 28.94], [3.91, 7.96, 29.08], [7.7, 0.03, 27.52], [2.3, 1.2, 26.89], [3.04, 3.52, 47.97], [5.3, 4.49, 48.71], [6.49, 3.72, 46.5], [6.46, 1.09, 46.33], [2.65, 3.73, 44.19], [5.19, 4.52, 44.28], [6.47, 3.73, 42.09], [6.43, 1.1, 42.09], [2.6, 3.73, 39.94], [5.14, 4.53, 39.94], [6.47, 3.73, 37.8], [6.43, 1.1, 37.79], [2.6, 3.73, 35.65], [5.14, 4.53, 35.64], [6.47, 3.73, 33.5], [6.43, 1.1, 33.5], [2.71, 3.65, 31.46], [5.19, 4.57, 31.32], [6.53, 3.76, 29.13], [6.26, 1.15, 29.36], [2.83, 3.81, 27.41], [5.35, 4.42, 26.85]], "relaxed_positions_A": [[2.14, 5.66, 7.3], [5.61, 9.77, 7.29], [3.87, 7.71, 8.47], [1.72, 2.68, 8.46], [6.03, 2.46, 8.46], [7.62, 4.85, 8.7], [0.12, 0.29, 8.7], [0.0, 7.72, 9.16], [1.81, 0.95, 9.22], [5.94, 4.18, 9.22], [2.05, 4.62, 8.72], [5.69, 0.52, 8.71], [3.74, 0.78, 8.83], [4.0, 4.36, 8.84], [2.17, 9.2, 9.87], [5.58, 6.23, 9.87], [2.16, 6.31, 9.85], [5.58, 9.12, 9.85], [1.72, 1.23, 11.04], [6.03, 3.91, 11.04], [1.78, 4.02, 10.98], [5.97, 1.12, 10.98], [7.74, 6.29, 11.56], [0.01, 9.15, 11.56], [1.89, 9.38, 11.79], [5.86, 6.06, 11.79], [2.04, 5.71, 11.73], [5.71, 9.73, 11.73], [3.88, 2.57, 12.13], [3.86, 9.98, 12.03], [3.89, 5.45, 12.03], [2.24, 7.7, 12.53], [5.51, 7.74, 12.53], [0.0, 2.57, 12.62], [6.25, 5.15, 13.5], [1.5, 0.0, 13.5], [1.46, 5.15, 13.5], [6.29, 0.0, 13.5], [0.0, 7.72, 14.39], [5.52, 2.58, 14.47], [2.23, 2.57, 14.47], [3.88, 4.8, 14.96], [3.87, 0.35, 14.96], [3.87, 7.72, 15.07], [5.66, 0.75, 15.2], [2.09, 4.4, 15.2], [5.94, 4.35, 15.25], [1.81, 0.79, 15.25], [0.01, 1.2, 15.46], [7.74, 3.95, 15.46], [6.06, 9.17, 15.96], [1.69, 6.26, 15.96], [6.06, 6.26, 15.99], [1.68, 9.17, 15.99], [5.56, 1.12, 17.13], [2.19, 4.03, 17.13], [5.56, 4.03, 17.16], [2.19, 1.12, 17.16], [3.87, 6.34, 17.66], [3.88, 9.09, 17.66], [5.69, 9.5, 17.87], [2.06, 5.94, 17.87], [5.96, 5.89, 17.93], [1.79, 9.54, 17.93], [0.0, 2.57, 18.05], [7.74, 9.94, 18.16], [0.0, 5.49, 18.16], [6.1, 7.72, 18.65], [1.65, 7.72, 18.65], [3.87, 2.57, 18.73], [2.37, 5.15, 19.62], [5.38, 0.0, 19.62], [5.33, 5.15, 19.62], [2.42, 0.0, 19.62], [3.87, 7.71, 20.45], [1.63, 2.58, 20.6], [6.12, 2.55, 20.61], [7.73, 4.82, 21.08], [0.01, 0.3, 21.08], [0.01, 7.72, 21.14], [1.78, 0.84, 21.3], [5.96, 4.29, 21.28], [2.06, 4.49, 21.42], [5.68, 0.63, 21.43], [3.88, 1.15, 21.59], [3.87, 3.98, 21.57], [2.24, 9.09, 22.06], [5.54, 6.37, 22.08], [2.1, 6.25, 22.14], [5.63, 9.16, 22.15], [1.7, 1.06, 23.24], [6.03, 4.08, 23.24], [1.64, 3.96, 23.27], [6.1, 1.15, 23.29], [7.63, 6.06, 24.07], [0.11, 9.29, 24.0], [2.17, 9.4, 23.88], [5.59, 6.01, 23.88], [1.74, 5.78, 24.27], [6.02, 9.64, 24.3], [3.87, 2.54, 23.99], [3.9, 9.96, 24.29], [3.86, 5.45, 24.24], [2.27, 7.65, 24.55], [5.53, 7.73, 24.77], [7.71, 2.64, 24.78], [1.67, 4.78, 25.79], [6.25, 0.33, 25.81], [5.64, 6.97, 47.97], [0.16, 7.94, 48.7], [1.34, 7.17, 46.5], [1.31, 4.54, 46.33], [5.25, 7.17, 44.18], [0.04, 7.96, 44.27], [1.32, 7.18, 42.09], [1.28, 4.54, 42.09], [5.2, 7.18, 39.94], [7.74, 7.97, 39.94], [1.32, 7.18, 37.79], [1.28, 4.54, 37.79], [5.2, 7.18, 35.64], [7.74, 7.97, 35.64], [1.32, 7.18, 33.49], [1.28, 4.54, 33.49], [5.19, 7.25, 31.31], [7.74, 8.01, 31.38], [1.39, 7.14, 29.31], [1.33, 4.51, 29.41], [5.58, 7.09, 27.21], [0.3, 7.81, 27.09], [0.47, 0.11, 47.97], [2.74, 1.08, 48.7], [3.92, 0.31, 46.5], [3.89, 7.97, 46.33], [0.08, 0.31, 44.18], [2.62, 1.1, 44.27], [3.91, 0.32, 42.09], [3.87, 7.97, 42.09], [0.03, 0.32, 39.94], [2.58, 1.11, 39.94], [3.91, 0.32, 37.79], [3.87, 7.97, 37.79], [0.03, 0.32, 35.64], [2.58, 1.11, 35.64], [3.91, 0.32, 33.49], [3.87, 7.97, 33.49], [0.04, 0.35, 31.37], [2.6, 1.03, 31.27], [3.75, 0.32, 28.93], [3.94, 7.97, 29.07], [7.72, 0.01, 27.54], [2.31, 1.21, 26.88], [3.05, 3.54, 47.97], [5.32, 4.51, 48.7], [6.51, 3.74, 46.5], [6.47, 1.11, 46.33], [2.67, 3.74, 44.18], [5.2, 4.53, 44.27], [6.49, 3.75, 42.09], [6.45, 1.11, 42.09], [2.61, 3.75, 39.94], [5.16, 4.54, 39.94], [6.49, 3.75, 37.79], [6.45, 1.11, 37.79], [2.61, 3.75, 35.64], [5.16, 4.54, 35.64], [6.49, 3.75, 33.49], [6.45, 1.11, 33.49], [2.73, 3.65, 31.48], [5.21, 4.59, 31.31], [6.54, 3.79, 29.14], [6.27, 1.17, 29.34], [2.84, 3.84, 27.41], [5.38, 4.43, 26.83]], "largest_force_eV_per_A": 0.043}, "notes_on_the_results": {"warnings": ["BaNb₂O₆'s bare levels, and so the dipole, are those of its partly filled plane, and may be far from a real surface's. So may the line-up, where the crystals hardly bond."]}, "run_times": ["structure search with the learned potential PET-MAD and D3 (174 atoms): 483 s on 16 vCPUs (AMD EPYC).", "r²SCAN+rVV10 potentials and edges of a bulk crystal in our DFT code, 2 runs (2 to 36 atoms): 6 to 14 s each on 16 vCPUs (AMD EPYC, Intel Xeon).", "HSE06 band edges of a bulk crystal in our DFT code (36 atoms): 18 s on 60 vCPUs (AMD EPYC).", "HSE06 band edges of a bulk crystal in our DFT code (2 atoms): 11 s on 16 vCPUs (Intel Xeon).", "r²SCAN+rVV10 relaxation of a slab in our DFT code, 3 runs (66 to 174 atoms): 55 to 781 s each on 16 vCPUs (AMD EPYC).", "r²SCAN+rVV10 single point of a slab in our DFT code, 3 runs (66 to 174 atoms): 82 to 329 s each on 16 vCPUs (AMD EPYC, Intel Xeon)."]}